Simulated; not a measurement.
{"property": "local vibrational modes of a defect", "host": "α-quartz SiO₂", "formula": "SiO2", "defect": "F on a site of O paired with Sn on a site of Si", "symbol": "F_O–Sn_Si", "charge": "+1", "space_group_of_the_host": "P3_221", "series": ["Local modes of F on a site of O paired with another defect, in α-quartz SiO₂", "Local modes of F_O–Sn_Si in α-quartz SiO₂, by charge", "Local modes of F_O–Sn_Si(+1) across hosts"], "method": "Every value is calculated by DFT, and not measured, in the plane-wave PAW program VASP 6.6.1, and is in the meta-GGA r²SCAN unless it's under another method's name. The cell has 72 sites, on the lattice of r²SCAN in our DFT code, with one mean-value k-point, a cutoff of 500 eV and the PAW files F_GW_new, O_GW_new, Si and Sn_d. Its charge has a uniform background, and its forces no correction for that. Each run began with a rough one in PBEsol, from neutral atoms, whose mismatch in charge can set off a BRMIX warning there. The form and spin that it starts from were the lowest at this charge in HSE06, in a search of many sites, shapes and spins in our DFT code, on an earlier build, in which this charge is stable for some Fermi levels. That leaves out states whose carrier spreads into the host's bands. Such a search misses a lower form in about 4% of cases. r²SCAN relaxed that start, and moved the light atom (F#1) by ±0.02 Å along three axes. The other force constants began as the perfect supercell's in r²SCAN, with guessed springs for new bonds. Those that a local mode needs were then calculated, by further moves along it, until at least 95% of it lay along calculated moves. That analysis is by our own code. To compare methods, the screened hybrid HSE06 and the GGAs PBEsol and RPBE were each set to relax the defect in that cell, and to move it there along the highest of those modes, up to three (only the highest of a degenerate set), allowing for a small change in their shape. All keep that one lattice. Each method's own would change its values. There is no dispersion term, spin–orbit coupling, temperature or zero-point expansion of the lattice.", "lab_check": "For modes of heavier atoms, r²SCAN passed a check against 45 measured lines in semiconductors, with none in an oxide. It found no mode for one. Its harmonic values of the rest were 2.0% off on average and 9% at worst, and its changes between defects in one host were 8% off, with the right sign in 269 of the 270 that were over 3%. HSE06 was about 2% off, and PBEsol and RPBE 3 to 4% too low. Over both H and heavier atoms, 45 isotope shifts were 4.6% off. Most of the measured lines were read in abstracts, reviews and tables, and no mode in a gap of the host's bands was among them.", "known_error": "In 95 defects in oxides, nitrides and other crystals with wide gaps, a cell of about twice this size changed local modes by 0.5% on average and 2.6% at most, but for one that relaxed otherwise. A 2×2×2 k-mesh changed those of about 120 defects by 0.2% on average and 3% at most. Harder PAW files at 950 eV changed 115 defects' modes by 0.5% on average and 7% at most. Moving every atom changed three defects' by at most 0.2%. A mode near a band's edge can count as local in one cell and not in another, and one can be missed if it's weakly localised, above all in a gap, or if it lies mostly on a displaced neighbour. Under 1,000 cm⁻¹ HSE06's values, which come from its forces, are now and then rough. ", "definitions": "A local mode here lies outside the perfect crystal's phonon bands (over 1% above their top, or in a gap and 2.5% clear of them), and has at least 30% of its kinetic energy on the light atoms and their neighbours. The defect's other atoms may have modes of their own, which are given apart, and only where they were calculated and lie over 2% above the bands. The point group is that of the atoms within about 3 Å of the defect, to 0.05 Å. Modes that it makes degenerate are given as one, at their mean, since the cell's shape and its k-points can split them, and can lower the point group too. Wavenumbers are harmonic unless they're called anharmonic, and are for each element's commonest isotope. Whether a mode shows in infrared absorption or Raman scattering isn't calculated. A light atom's force constants and own wavenumbers are with every other atom held, along its three principal axes, and aren't lines of a spectrum. Its quartiles are those of the wavenumbers among which its kinetic energy along that axis is shared once all atoms move. Inside the host's bands these are rough, since they rest mostly on the perfect crystal's force constants, and are no sharp lines. A small v is a vacancy.", "structure_in_r²SCAN": {"shape": "One Sn lies between the sites, with 4 O at 1.88 to 2.23 Å. One F lies on a 2-fold site of O, with 1 Si at 1.59 Å. A 4-fold site of Si is empty, 1.20 Å from the Sn and 1.75 Å from the F. Those two atoms are 2.94 Å apart.", "point_group": "C1", "atoms_Å": {"F#1": "0.000 0.000 0.000", "Si#2": "0.987 -1.085 -0.612", "Sn#3": "0.013 2.174 1.986"}, "largest_force_left_eV/Å": 0.01}, "electrons_in_r²SCAN": {"net_spin_μB": 0, "least_gap_within_one_spin_at_the_k_point_eV": 4.17, "energies_of_other_net_spins_above_it_unrelaxed_eV": {"2 μB": 4.47}}, "top_of_the_host's_phonon_bands_in_r²SCAN": "1226 cm⁻¹, from the force constants of a perfect cell of 144 sites. Those lack the long-range field of the longest longitudinal optical waves, which may lie higher, or in a gap. Without that field a gap among the optical bands can also close, and a mode in it then isn't listed.", "local_modes": [{"r²SCAN_wavenumber_cm⁻¹": 904, "degeneracy": 1, "lies": "in the gap between the host's phonon bands, from 861 to 1062 cm⁻¹, but so near them that the longest longitudinal optical waves, which the cell lacks, may reach it", "motion": "It mainly stretches Si#2–F#1.", "shares_of_its_kinetic_energy": {"Si#2": 0.45, "F#1": 0.45}, "moves_for_a_longest_of_1": {"F#1": "-0.63 0.68 0.38", "Si#2": "0.49 -0.58 -0.31"}, "changes_of_bonds_with_those_moves": {"F#1–Si#2": 1.83}, "direction_of_F#1's_move": "68° from the c axis", "isotopes_in_r²SCAN": [{"change": "³⁰Si in place of ²⁸Si at Si#2", "wavenumber_cm⁻¹": 891, "shift_cm⁻¹": -13.7}], "by_method_cm⁻¹": {"r²SCAN": 904, "HSE06": 918, "PBEsol": 888, "RPBE": 861}, "methods'_range_as_%_of_their_mean": 6.4}], "light_atoms_in_r²SCAN": [{"atom": "F#1", "neighbours_Å": {"Si#2": 1.589}, "principal_axes": [{"axis": "-0.63 0.68 0.38", "force_constant_eV/Å²": 33.2, "own_wavenumber_cm⁻¹": 690, "quartiles_cm⁻¹": [330, 700, 900]}, {"axis": "0.28 -0.27 0.92", "force_constant_eV/Å²": 3.73, "own_wavenumber_cm⁻¹": 231, "quartiles_cm⁻¹": [160, 190, 240]}, {"axis": "0.73 0.69 -0.02", "force_constant_eV/Å²": 3.39, "own_wavenumber_cm⁻¹": 220, "quartiles_cm⁻¹": [140, 180, 240]}]}], "bonds_by_method_Å": {"F#1–Si#2": {"r²SCAN": 1.589, "HSE06": 1.584, "PBEsol": 1.597, "RPBE": 1.61}}, "host_crystal": {"primitive_cell_Å": ["4.9192 0.0000 0.0000", "-2.4596 4.2602 0.0000", "0.0000 0.0000 5.4160"], "supercell_matrices": {"72 sites": [[-1, -2, -1], [1, 2, -1], [2, 0, -1]]}}, "run_times": ["r²SCAN relaxation, force constants and local modes, in VASP, in the small cell (72 atoms): 1,651 s on 16 vCPUs (AMD EPYC).", "HSE06 relaxation and displacements, in VASP, in the small cell (72 atoms): 3,231 s on 16 vCPUs (AMD EPYC).", "PBEsol relaxation and displacements, in VASP, in the small cell (72 atoms): 488 s on 16 vCPUs (Intel Xeon).", "RPBE relaxation and displacements, in VASP, in the small cell (72 atoms): 289 s on 16 vCPUs (AMD EPYC).", "r²SCAN single point at another spin, in VASP, in the small cell (72 atoms): 309 s on 16 vCPUs (AMD EPYC)."]}